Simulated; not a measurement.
{"formula": "FrCOF3", "space_group": "P2_1/c", "property": "Bader charges", "method": {"name": "r²SCAN, with Bader's analysis of the density", "program": "our DFT code", "known_error": "In our tests on over 100 crystals, our DFT code's and VASP's mean charges of an element differed by 0.01 e in the median, and by about 0.3 e at most, in perchlorates, where our DFT code's match a calculation with all the electrons."}, "notes": ["A Bader charge is not an oxidation state: in a salt it's usually smaller, and in an alloy it also counts how the atoms share the space.", "Our own script averages the atoms' charges, and gives any maximum of the density on a bond between two like atoms of a non-metal or metalloid to those atoms.", "The values leave out spin–orbit coupling.", "The remaining notes are on the crystal's structure and ground state.", "Nearly all the compounds of Fr from which the hull is built are copies of like elements' compounds, so a missing competing phase is likelier than usual.", "The gap of a halide in r²SCAN is typically 25 to 35% too narrow, by our tests."], "values": {"mean_charges_e": {"Fr": 0.96, "C": 2.43, "O": -1.35, "F": -0.68}, "mean_basin_volumes_Å3": {"Fr": 41.6, "C": 2.2, "O": 18.2, "F": 16.4}}, "structure": {"cell": {"a": 6.024, "b": 7.942, "c": 9.726, "beta": 90.62}, "sites": [["Fr", "4e", 0.2279, 0.1556, 0.1849], ["C", "4e", 0.2405, 0.7095, 0.0578], ["O", "4e", 0.0727, 0.7078, 0.5785], ["F", "4e", 0.2663, 0.6427, 0.9248], ["F", "4e", 0.2749, 0.567, 0.1424], ["F", "4e", 0.4468, 0.7026, 0.5765]], "relaxed_in": "r²SCAN", "starting_structure": "a guess, made by putting other elements into another crystal's structure, with its cell estimated from like compounds, by learned potentials and a fit to DFT's volumes"}, "ground_state": {"method": "r²SCAN", "program": "our DFT code", "energy_above_hull_meV_per_atom": 0, "magnetic_order": "none"}, "notes_on_the_results": {"notes": ["The basins leave out 4% of the cell, where the density is under 0.001 electrons per bohr³."]}, "run_times": {"this_property": ["Our DFT code, r²SCAN single point with Bader charges (24 atoms, 90 k-points): 52 s on 16 vCPUs (Intel Xeon)."]}}